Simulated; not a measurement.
{"material": "I-43d Bi₄Ge₃O₁₂(100) on F-43m GaN(100)", "family": "junctions of semiconductors and insulators", "design": {"substrate": "GaN F-43m", "film": "Bi4Ge3O12", "fit": 1}, "method": "One abrupt interface between two stoichiometric slabs in vacuum, at 0 K, with the film strained to the substrate. Indices are on the axes of each space group's standard setting. Each crystal was relaxed beforehand in r²SCAN+rVV10 in VASP. The learned potential PET-MAD ranked its faces and endings, and with D3 chose the arrangement, and but for magnetic metals and some other magnets set the film's thinning and inner displacements and each slab's far face, which DFT holds as they are. r²SCAN+rVV10 in our DFT code (PAW, 480 eV, dipole correction) relaxed up to 6 Å on each side of the interface, and the same atoms of each slab alone, for up to three pairs of endings. The values are those of the pair with the highest work of separation less the cost of its two cuts, which is the potential's less what the bare slabs gain in DFT. That pair's bare film is then compared, by its shape, with a table, made once beforehand, of the substrates that this library's calculations relaxed for the same cut of its face. Here the most like of them lies clearly above the lowest in a cell that tiles this one, of those with no more paired anions. So the film is also started from that lowest slab, strained to fit, and relaxed and run in the same way as the search's. It ends 0.14 J/m² lower, so the work of separation, the film's bare levels and the dipole are that film's. The field that carries the film's band edges to the interface in the joined cell is still fitted with the search's own film. Band edges are those of the unstrained bulk crystals in HSE06, plus any spin–orbit shift, lined up by the atoms' potentials in each slab's middle, and followed to the interface along any field there. The spin–orbit shifts of Bi₄Ge₃O₁₂ are HSE06's own, on that build. They're how far the whole zone's edges move, against the mean potential, when the coupling is turned on. The spin–orbit shifts of GaN are from r²SCAN in VASP.", "check_against_measurements": {"summary": "The valence offsets were compared with published measurements on 103 pairs, whatever face was measured, and the conduction offsets on 40, many of them derived from measured gaps. They were 0.91 and 0.93 eV off (root mean square). Half of the valence offsets were within 0.38 eV, but 19 missed by over 1 eV, and the worst by 3.9 eV. Sorted afterwards, those with a face that is said to be made neutral by a partly filled plane, or with a warning of a field, did no better than predicting no change, and those with a gap of over 6 eV were about 1.2 eV off. The work and the dipole are unchecked. About a fifth of the library was added after this comparison: most of its magnets, ordered alloys and semimetals, every crystal of over 24 atoms, and those with Pr, Nd or a noble gas.", "properties": {"valence offset": {"bar": "missed, with a mean error in a change of 0.92 eV, against a bar of 0.35 and 1.76 for predicting no change", "least_change_taken_as_resolved": "0.95 eV"}, "conduction offset": {"bar": "missed, with a mean error in a change of 0.70 eV, against a bar of 0.35 and 1.42 for predicting no change", "least_change_taken_as_resolved": "0.95 eV"}}}, "known_limit": "Our DFT code often warns that a k-mesh, which is shifted off Γ, lacks the crystal's symmetry. For 107 bulk crystals with that warning, the HSE06 gaps were within 0.1 eV of VASP's. Its effect on the slabs is untested.", "warnings": ["Only those faces of Bi₄Ge₃O₁₂ that have small cells were tried, so it may have one of lower energy.", "Nothing tests how far the two crystals would react in time, or whether this interface could be grown. Other faces, endings or oxygen contents can give very different values."], "caution": "Some of these results are doubtful; see the notes after them.", "substrate": {"formula": "GaN", "space_group": "F-43m", "lattice_lengths_A": [4.497, 4.497, 4.497], "face": "(100)", "cells_in_the_ending": 2, "outer_planes_before_relaxing": "N, Ga₂ at 1.1 Å, N₂ at 2.2 Å", "on_the_relaxed_bare_face": "each element's outermost atom lies at a depth of 0.0 Å for N and 1.2 Å for Ga", "hse06_gap_eV": 3.0, "r2scan_rvv10_gap_without_spin_orbit_coupling_eV": 2.14, "spin_orbit_coupling_included": true, "bare_ionisation_energy_eV": null, "bare_electron_affinity_eV": null}, "film": {"formula": "Bi4Ge3O12", "space_group": "I-43d", "lattice_lengths_A": [10.468, 10.468, 10.468], "face": "(100)", "cells_in_the_ending": 1, "outer_planes_before_relaxing": "O, Ge at 1.3 Å, O₂ at 1.7 Å, Bi₂O₂ at 2.1 Å (the cut goes through a plane of GeO₄, and leaves it partly filled, with O)", "on_the_relaxed_bare_face": "each element's outermost atom lies at a depth of 0.0 Å for O, 0.4 Å for Bi and 0.8 Å for Ge", "note": "The lattice lengths are the unstrained crystal's, and the bare levels the strained film's.", "hse06_gap_eV": 4.44, "r2scan_rvv10_gap_without_spin_orbit_coupling_eV": 4.15, "spin_orbit_coupling_included": true, "bare_ionisation_energy_eV": 7.15, "bare_electron_affinity_eV": 2.71}, "fit": "1 cell of Bi₄Ge₃O₁₂(100) on 10 of GaN(100), in 101.1 Å² and 313 atoms; the film is strained by −4.0% and −4.0% in the plane and +2.4% along its normal", "values": {"valence_offset_eV": 0.35, "conduction_offset_eV": 1.78, "work_of_separation_J_per_m2": null, "shortest_distance_across_A": 1.81, "interface_dipole_eV": null, "alignment": "staggered (type II), with the lower conduction edge in GaN and the higher valence edge in Bi₄Ge₃O₁₂"}, "standard_errors": {}, "definitions": {"valence_offset_eV": "The film's valence edge less the substrate's.", "conduction_offset_eV": "The film's conduction edge less the substrate's.", "work_of_separation_J_per_m2": "The energy to part the interface into two relaxed slabs, with the film still strained.", "shortest_distance_across_A": "The shortest distance between an atom of the substrate and one of the film.", "interface_dipole_eV": "How far joining raises the film's levels against the substrate's, from where a common vacuum level puts them."}, "search": ["GaN(100) is made neutral by a partly filled outer plane, and ends, before relaxing and in 2 cells of its face, in N, Ga₂ at 1.1 Å, N₂ at 2.2 Å", "Bi₄Ge₃O₁₂ ends, before relaxing and in one cell of its face, in O, Ge at 1.3 Å, O₂ at 1.7 Å, Bi₂O₂ at 2.1 Å (the cut goes through a plane of GeO₄, and leaves it partly filled, with O)"], "other_endings": null, "bonding": "shortest distance across 1.81 Å (O–Ga, the film's atom first); contacts within 1.17 times their covalent radii and 0.7 Å of both atoms' shortest: O–Ga 5.9 per nm² at 1.81–1.96 Å, Ge–N 1.0 per nm² at 1.83 Å, Bi–N 4.0 per nm² at 2.15–2.22 Å", "structure": {"cell_A": [[-3.18, 9.539, 0.0], [-9.539, -3.18, 0.0], [0.0, 0.0, 56.0]], "symbols": "N Ga Ga N N Ga Ga N N Ga Ga N N Ga Ga N N Ga Ga N N Ga Ga N N Ga Ga N N Ga Ga N N Ga Ga N N Ga Ga N N Ga Ga N N Ga Ga N N Ga Ga N N Ga Ga N N Ga Ga N N Ga Ga N N Ga Ga N N Ga Ga N N Ga Ga N N Ga Ga N N Ga Ga N N Ga Ga N N Ga Ga N N Ga Ga N N Ga Ga N N Ga Ga N N Ga Ga N N Ga Ga N N Ga Ga N N Ga Ga N N Ga Ga N N Ga Ga N N Ga Ga N N Ga Ga N N Ga Ga N N Ga Ga N N Ga Ga N N Ga Ga N N Ga Ga N N Ga Ga N N Ga Ga N N Ga Ga N N Ga Ga N N Ga Ga N N Ga Ga N O Ge O O O O Bi Bi Ge O O O Bi Bi O O O O Ge Ge O O O O Bi Bi Ge O O O O Bi Bi O O O O Ge Ge O O O O Bi Bi Ge O O O O Bi Bi O O O O Ge Ge O O O O Bi Bi Ge O O O O Bi Bi O O O O Ge Ge O O O O Bi Bi Ge O O O O Bi Bi O O O O Ge Ge O O O O Bi Bi Ge O O O O Bi Bi O O O O Ge Ge O O O O Bi Bi Ge O O O Bi Bi O O O O Ge O", "substrate_atoms": 180, "positions_from_the_learned_potential_A": [[-6.42, 1.59, 7.38], [-9.53, 3.44, 8.59], [-6.35, 2.92, 8.59], [-4.77, 3.18, 9.7], [-7.95, 3.18, 9.7], [-4.75, 1.59, 10.83], [-4.79, 4.77, 10.83], [-6.36, 1.59, 11.94], [-6.36, 4.77, 11.95], [-3.18, 3.18, 13.07], [-6.36, 3.18, 13.07], [-4.77, 3.18, 14.19], [-7.95, 3.18, 14.19], [-7.95, 4.77, 15.32], [-7.95, 1.59, 15.32], [-6.36, 1.59, 16.44], [-6.36, 4.77, 16.44], [-9.54, 3.18, 17.57], [-6.36, 3.18, 17.57], [-4.77, 3.18, 18.69], [-7.95, 3.18, 18.69], [-4.77, 1.59, 19.82], [-4.77, 4.77, 19.82], [-6.36, 1.59, 20.94], [-6.36, 4.77, 20.94], [-9.53, 3.18, 22.05], [-6.35, 3.18, 22.05], [-4.77, 3.17, 23.19], [-7.93, 3.19, 23.18], [-7.91, 4.78, 24.28], [-7.91, 1.6, 24.29], [-6.38, 1.61, 25.47], [-6.36, 4.76, 25.48], [-6.3, -0.02, 26.53], [-6.34, 3.16, 26.74], [-7.96, 3.46, 27.75], [-9.6, 4.77, 7.38], [-9.53, -2.92, 8.59], [-9.53, 6.1, 8.59], [-7.95, 6.36, 9.7], [-11.13, 6.36, 9.7], [-7.93, 4.77, 10.83], [-4.79, -1.59, 10.83], [-9.54, 4.77, 11.94], [-6.36, -1.59, 11.95], [-6.36, 6.36, 13.07], [-9.54, 6.36, 13.07], [-7.95, 6.36, 14.19], [-11.13, 6.36, 14.19], [-7.95, -1.59, 15.32], [-11.13, 4.77, 15.32], [-9.54, 4.77, 16.44], [-6.36, -1.59, 16.44], [0.0, 0.0, 17.57], [-9.54, 6.36, 17.57], [-7.95, 6.36, 18.69], [-11.13, 6.36, 18.69], [-7.95, 4.77, 19.82], [-7.95, 7.95, 19.82], [-9.54, 4.77, 20.94], [-6.36, -1.59, 20.94], [-0.0, 0.0, 22.04], [-9.54, 6.36, 22.04], [-7.95, 6.35, 23.16], [-11.13, 6.35, 23.17], [-7.99, -1.59, 24.27], [-11.13, 4.75, 24.26], [-9.52, 4.76, 25.4], [-6.38, -1.63, 25.38], [-9.23, 3.19, 26.48], [-9.8, 6.35, 26.43], [-11.12, 6.11, 27.67], [-9.6, -1.59, 7.38], [-3.17, 3.44, 8.59], [-9.53, -0.26, 8.59], [-7.95, -0.0, 9.7], [-1.59, 3.18, 9.7], [-7.93, -1.59, 10.83], [-7.97, 1.59, 10.83], [-9.54, -1.59, 11.94], [-9.54, 1.59, 11.95], [-6.36, -0.0, 13.07], [-9.54, -0.0, 13.07], [-7.95, -0.0, 14.19], [-1.59, 3.18, 14.19], [-1.59, 4.77, 15.32], [-1.59, 1.59, 15.32], [-9.54, -1.59, 16.44], [-9.54, 1.59, 16.44], [-3.18, 3.18, 17.57], [-9.54, 0.0, 17.57], [-7.95, -0.0, 18.69], [-1.59, 3.18, 18.69], [-7.95, -1.59, 19.82], [-7.95, 1.59, 19.82], [-9.54, -1.59, 20.94], [-9.54, 1.59, 20.94], [-3.17, 3.18, 22.06], [-9.55, 0.0, 22.06], [-7.96, 0.0, 23.18], [-1.59, 3.18, 23.21], [-11.13, 1.61, 24.31], [-1.6, 1.58, 24.32], [-9.54, -1.61, 25.45], [-9.51, 1.65, 25.4], [-9.49, -3.16, 26.62], [-9.61, 0.03, 26.51], [-1.6, 3.44, 27.48], [-3.24, 4.77, 7.38], [-6.35, 6.62, 8.59], [-3.17, 6.1, 8.59], [-11.13, 3.18, 9.7], [-4.77, 6.36, 9.7], [-11.11, 1.59, 10.83], [-11.15, 4.77, 10.83], [-3.18, 4.77, 11.94], [-3.18, 7.95, 11.95], [-9.54, 3.18, 13.07], [-3.18, 6.36, 13.07], [-11.13, 3.18, 14.19], [-4.77, 6.36, 14.19], [-4.77, 7.95, 15.32], [-4.77, 4.77, 15.32], [-3.18, 4.77, 16.44], [-3.18, 7.95, 16.44], [-6.36, 6.36, 17.57], [-3.18, 6.36, 17.57], [-11.13, 3.18, 18.69], [-4.77, 6.36, 18.69], [-1.59, 4.77, 19.82], [-11.13, 4.77, 19.82], [-3.18, 4.77, 20.94], [-3.18, 7.95, 20.94], [-6.36, 6.36, 22.04], [-3.18, 6.36, 22.04], [-11.12, 3.17, 23.17], [-4.77, 6.35, 23.17], [-4.76, 7.96, 24.25], [-4.78, 4.75, 24.27], [-3.2, 4.79, 25.41], [-3.16, 7.96, 25.42], [-3.21, 3.17, 26.6], [-3.38, 6.35, 26.42], [-4.74, 6.48, 27.7], [-6.42, 7.95, 7.38], [-6.35, 0.26, 8.59], [-3.17, -0.26, 8.59], [-1.59, -0.0, 9.7], [-4.77, 0.0, 9.7], [-4.75, 7.95, 10.83], [-1.61, 1.59, 10.83], [-6.36, 7.95, 11.94], [-3.18, 1.59, 11.95], [-3.18, 9.54, 13.07], [-3.18, -0.0, 13.07], [-1.59, -0.0, 14.19], [-4.77, -0.0, 14.19], [-4.77, 1.59, 15.32], [-7.95, 7.95, 15.32], [-6.36, 7.95, 16.44], [-3.18, 1.59, 16.44], [-6.36, -0.0, 17.57], [-3.18, 0.0, 17.57], [-1.59, 0.0, 18.69], [-4.77, 0.0, 18.69], [-4.77, 7.95, 19.82], [-1.59, 1.59, 19.82], [-6.36, 7.95, 20.94], [-3.18, 1.59, 20.94], [-6.36, 0.0, 22.06], [-3.19, 0.0, 22.06], [-1.59, 0.01, 23.17], [-4.78, 0.0, 23.2], [-4.78, 1.59, 24.34], [-7.96, 7.93, 24.27], [-6.36, 7.92, 25.37], [-3.18, 1.57, 25.43], [-6.14, 6.37, 26.45], [-3.27, -0.03, 26.51], [-4.79, -0.37, 27.54], [-4.11, -0.89, 48.62], [-4.08, -0.93, 46.98], [-5.99, 7.22, 46.32], [-2.93, 6.29, 46.86], [-1.83, 2.73, 46.01], [-3.64, 0.57, 46.1], [-1.29, 0.77, 46.29], [-4.03, 2.82, 46.3], [-4.36, 6.58, 45.92], [-5.29, -1.59, 45.84], [-6.06, 2.13, 45.77], [-8.85, -1.95, 45.68], [-7.73, 6.08, 45.09], [-10.8, 3.56, 45.24], [-8.66, 3.34, 45.6], [-9.97, 5.66, 45.17], [-3.72, 7.83, 44.85], [-4.71, 5.02, 45.11], [-11.11, 6.81, 44.46], [-7.29, 2.72, 44.72], [-1.57, 0.69, 44.1], [-3.96, 2.54, 44.13], [-7.51, -1.31, 43.52], [-7.59, 1.31, 43.69], [-9.43, 0.13, 43.65], [-5.71, -0.12, 43.75], [-2.78, 1.61, 43.23], [-11.65, 5.8, 43.11], [-6.84, 3.92, 43.47], [-8.2, 7.26, 43.24], [-10.28, 2.22, 43.3], [-4.72, 4.5, 42.97], [-4.16, 8.31, 42.77], [-5.78, 6.42, 42.86], [-3.16, 6.36, 42.58], [-1.82, 2.72, 42.28], [-3.71, 0.46, 42.3], [-11.16, 2.77, 41.88], [-7.18, 6.77, 41.89], [-8.97, 0.28, 41.52], [-6.11, -0.31, 41.52], [-8.08, 5.51, 41.1], [-10.18, 4.0, 41.11], [-7.83, 3.36, 41.01], [-10.44, 6.15, 41.01], [-7.54, -0.01, 40.56], [-2.01, 4.92, 40.54], [-6.72, 7.77, 40.54], [-2.93, 8.69, 40.57], [-5.79, 3.99, 40.57], [-1.38, 2.88, 40.1], [-4.16, 0.27, 40.1], [-2.01, 0.52, 40.01], [-3.53, 2.62, 40.01], [-7.25, 1.41, 39.59], [-7.84, -1.44, 39.6], [-4.77, 3.56, 39.22], [-3.95, 9.13, 39.22], [-8.0, 3.83, 38.83], [-10.26, 5.69, 38.83], [-4.36, 5.05, 38.44], [-4.37, 7.63, 38.44], [-6.26, 6.56, 38.34], [-2.46, 6.13, 38.34], [-9.13, 4.76, 37.88], [-5.31, 2.57, 37.87], [-0.24, 0.58, 37.87], [-1.78, 4.11, 37.88], [-3.76, -0.96, 37.88], [-7.76, -1.91, 37.42], [-7.33, 1.89, 37.42], [-8.83, -0.02, 37.32], [-6.25, -0.01, 37.32], [-8.2, 5.89, 36.92], [-10.06, 3.62, 36.92], [-4.75, -0.42, 36.54], [-10.33, 0.39, 36.54], [-5.79, 6.64, 36.16], [-2.93, 6.05, 36.16], [-1.72, 2.33, 35.74], [-3.82, 0.82, 35.74], [-1.47, 0.18, 35.65], [-4.08, 2.97, 35.65], [-4.36, 6.35, 35.2], [-5.19, -1.44, 35.18], [-9.9, 1.42, 35.18], [-6.11, 2.34, 35.21], [-8.97, -2.36, 35.21], [-7.74, 6.06, 34.74], [-10.52, 3.45, 34.74], [-8.37, 3.7, 34.65], [-9.89, 5.8, 34.65], [-4.03, 7.8, 34.32], [-4.75, 5.01, 34.17], [-11.14, 6.72, 33.82], [-7.1, 2.8, 33.81], [-1.56, 0.67, 33.58], [-3.96, 2.54, 33.55], [-7.44, -1.35, 33.04], [-7.49, 1.3, 33.03], [-9.38, 0.27, 33.21], [-5.47, -0.43, 32.84], [-2.7, 1.67, 32.71], [-11.75, 5.81, 32.46], [-6.65, 3.88, 32.52], [-7.7, 7.19, 32.6], [-10.06, 2.23, 32.47], [-4.65, 4.56, 32.03], [-4.21, 8.22, 32.15], [-5.65, 6.29, 31.22], [-3.03, 6.35, 32.18], [-1.72, 2.92, 32.0], [-3.48, 0.5, 31.7], [-11.19, 2.68, 31.18], [-7.28, 7.01, 30.81], [-9.4, 1.19, 29.72], [-6.64, 1.15, 29.71], [-8.18, 5.78, 29.9], [-10.29, 3.87, 30.22], [-8.13, 3.55, 29.94], [-10.9, 6.2, 29.85], [-8.02, 0.2, 29.29], [-2.54, 4.8, 30.1], [-5.37, -1.1, 30.61], [-3.42, 8.34, 29.82], [-1.58, 2.99, 29.56], [-4.54, 0.57, 29.48], [-6.28, 8.14, 29.6], [-4.74, 3.06, 27.59], [-7.96, 0.01, 27.48], [-8.65, -1.3, 29.88], [-4.75, 7.97, 28.76], [-1.62, -0.15, 27.56]], "relaxed_positions_A": [[-6.42, 1.59, 7.38], [-9.53, 3.44, 8.59], [-6.35, 2.92, 8.59], [-4.77, 3.18, 9.7], [-7.95, 3.18, 9.7], [-4.75, 1.59, 10.83], [-4.79, 4.77, 10.83], [-6.36, 1.59, 11.94], [-6.36, 4.77, 11.95], [-3.18, 3.18, 13.07], [-6.36, 3.18, 13.07], [-4.77, 3.18, 14.19], [-7.95, 3.18, 14.19], [-7.95, 4.77, 15.32], [-7.95, 1.59, 15.32], [-6.36, 1.59, 16.44], [-6.36, 4.77, 16.44], [-9.54, 3.18, 17.57], [-6.36, 3.18, 17.57], [-4.77, 3.18, 18.69], [-7.95, 3.18, 18.69], [-4.77, 1.59, 19.82], [-4.77, 4.77, 19.82], [-6.36, 1.59, 20.94], [-6.36, 4.77, 20.94], [-9.53, 3.18, 22.06], [-6.35, 3.18, 22.05], [-4.77, 3.17, 23.19], [-7.93, 3.19, 23.18], [-7.91, 4.78, 24.3], [-7.91, 1.6, 24.3], [-6.38, 1.61, 25.47], [-6.35, 4.76, 25.47], [-6.31, -0.02, 26.53], [-6.34, 3.17, 26.76], [-7.95, 3.49, 27.75], [-9.6, 4.77, 7.38], [-9.53, -2.92, 8.59], [-9.53, 6.1, 8.59], [-7.95, 6.36, 9.7], [-11.13, 6.36, 9.7], [-7.93, 4.77, 10.83], [-4.79, -1.59, 10.83], [-9.54, 4.77, 11.94], [-6.36, -1.59, 11.95], [-6.36, 6.36, 13.07], [-9.54, 6.36, 13.07], [-7.95, 6.36, 14.19], [-11.13, 6.36, 14.19], [-7.95, -1.59, 15.32], [-11.13, 4.77, 15.32], [-9.54, 4.77, 16.44], [-6.36, -1.59, 16.44], [0.0, 0.0, 17.57], [-9.54, 6.36, 17.57], [-7.95, 6.36, 18.69], [-11.13, 6.36, 18.69], [-7.95, 4.77, 19.82], [-7.95, 7.95, 19.82], [-9.54, 4.77, 20.94], [-6.36, -1.59, 20.94], [-0.0, 0.0, 22.05], [-9.54, 6.36, 22.05], [-7.95, 6.35, 23.17], [-11.14, 6.35, 23.17], [-7.99, -1.59, 24.28], [-11.13, 4.76, 24.28], [-9.52, 4.77, 25.4], [-6.39, -1.62, 25.38], [-9.24, 3.2, 26.5], [-9.78, 6.36, 26.47], [-11.11, 6.1, 27.68], [-9.6, -1.59, 7.38], [-3.17, 3.44, 8.59], [-9.53, -0.26, 8.59], [-7.95, -0.0, 9.7], [-1.59, 3.18, 9.7], [-7.93, -1.59, 10.83], [-7.97, 1.59, 10.83], [-9.54, -1.59, 11.94], [-9.54, 1.59, 11.95], [-6.36, 0.0, 13.07], [-9.54, 0.0, 13.07], [-7.95, 0.0, 14.19], [-1.59, 3.18, 14.19], [-1.59, 4.77, 15.32], [-1.59, 1.59, 15.32], [-9.54, -1.59, 16.44], [-9.54, 1.59, 16.44], [-3.18, 3.18, 17.57], [-9.54, 0.0, 17.57], [-7.95, 0.0, 18.69], [-1.59, 3.18, 18.69], [-7.95, -1.59, 19.82], [-7.95, 1.59, 19.82], [-9.54, -1.59, 20.94], [-9.54, 1.59, 20.94], [-3.17, 3.18, 22.07], [-9.55, 0.0, 22.07], [-7.96, 0.0, 23.18], [-1.59, 3.18, 23.21], [-11.13, 1.61, 24.32], [-1.6, 1.58, 24.34], [-9.54, -1.61, 25.45], [-9.51, 1.65, 25.41], [-9.48, -3.17, 26.63], [-9.61, 0.04, 26.52], [-1.61, 3.48, 27.48], [-3.24, 4.77, 7.38], [-6.35, 6.62, 8.59], [-3.17, 6.1, 8.59], [-11.13, 3.18, 9.7], [-4.77, 6.36, 9.7], [-11.11, 1.59, 10.83], [-11.15, 4.77, 10.83], [-3.18, 4.77, 11.94], [-3.18, 7.95, 11.95], [-9.54, 3.18, 13.07], [-3.18, 6.36, 13.07], [-11.13, 3.18, 14.19], [-4.77, 6.36, 14.19], [-4.77, 7.95, 15.32], [-4.77, 4.77, 15.32], [-3.18, 4.77, 16.44], [-3.18, 7.95, 16.44], [-6.36, 6.36, 17.57], [-3.18, 6.36, 17.57], [-11.13, 3.18, 18.69], [-4.77, 6.36, 18.69], [-1.59, 4.77, 19.82], [-11.13, 4.77, 19.82], [-3.18, 4.77, 20.94], [-3.18, 7.95, 20.94], [-6.36, 6.36, 22.05], [-3.18, 6.36, 22.05], [-11.12, 3.18, 23.17], [-4.77, 6.35, 23.16], [-4.75, 7.95, 24.27], [-4.79, 4.76, 24.28], [-3.21, 4.78, 25.4], [-3.15, 7.95, 25.43], [-3.21, 3.18, 26.61], [-3.35, 6.34, 26.46], [-4.73, 6.48, 27.7], [-6.42, 7.95, 7.38], [-6.35, 0.26, 8.59], [-3.17, -0.26, 8.59], [-1.59, -0.0, 9.7], [-4.77, 0.0, 9.7], [-4.75, 7.95, 10.83], [-1.61, 1.59, 10.83], [-6.36, 7.95, 11.94], [-3.18, 1.59, 11.95], [-3.18, 9.54, 13.07], [-3.18, 0.0, 13.07], [-1.59, 0.0, 14.19], [-4.77, 0.0, 14.19], [-4.77, 1.59, 15.32], [-7.95, 7.95, 15.32], [-6.36, 7.95, 16.44], [-3.18, 1.59, 16.44], [-6.36, 0.0, 17.57], [-3.18, 0.0, 17.57], [-1.59, 0.0, 18.69], [-4.77, 0.0, 18.69], [-4.77, 7.95, 19.82], [-1.59, 1.59, 19.82], [-6.36, 7.95, 20.94], [-3.18, 1.59, 20.94], [-6.36, -0.0, 22.06], [-3.19, 0.0, 22.07], [-1.59, 0.01, 23.18], [-4.78, 0.0, 23.2], [-4.78, 1.59, 24.35], [-7.97, 7.93, 24.29], [-6.35, 7.91, 25.37], [-3.18, 1.56, 25.44], [-6.16, 6.36, 26.48], [-3.27, -0.05, 26.52], [-4.8, -0.41, 27.53], [-4.12, -0.88, 48.58], [-4.09, -0.92, 46.94], [-6.0, 7.22, 46.28], [-2.94, 6.3, 46.82], [-1.84, 2.74, 45.96], [-3.64, 0.57, 46.05], [-1.3, 0.77, 46.25], [-4.04, 2.83, 46.25], [-4.36, 6.59, 45.88], [-5.3, -1.59, 45.79], [-6.07, 2.14, 45.73], [-8.85, -1.94, 45.63], [-7.74, 6.09, 45.05], [-10.81, 3.56, 45.19], [-8.67, 3.35, 45.56], [-9.98, 5.67, 45.12], [-3.72, 7.84, 44.8], [-4.72, 5.03, 45.07], [-11.12, 6.81, 44.42], [-7.29, 2.72, 44.68], [-1.57, 0.7, 44.06], [-3.96, 2.55, 44.08], [-7.52, -1.31, 43.48], [-7.6, 1.32, 43.65], [-9.44, 0.13, 43.61], [-5.72, -0.11, 43.7], [-2.79, 1.61, 43.18], [-11.66, 5.8, 43.07], [-6.85, 3.93, 43.42], [-8.21, 7.26, 43.2], [-10.28, 2.23, 43.26], [-4.73, 4.51, 42.92], [-4.17, 8.31, 42.73], [-5.78, 6.42, 42.82], [-3.17, 6.36, 42.53], [-1.83, 2.72, 42.23], [-3.72, 0.46, 42.25], [-11.17, 2.78, 41.83], [-7.18, 6.77, 41.84], [-8.98, 0.29, 41.47], [-6.12, -0.3, 41.47], [-8.09, 5.52, 41.06], [-10.19, 4.0, 41.06], [-7.84, 3.37, 40.96], [-10.44, 6.15, 40.97], [-7.55, -0.01, 40.51], [-2.02, 4.92, 40.5], [-6.72, 7.78, 40.5], [-2.94, 8.7, 40.52], [-5.8, 4.0, 40.52], [-1.39, 2.88, 40.06], [-4.17, 0.28, 40.06], [-2.02, 0.53, 39.97], [-3.54, 2.63, 39.97], [-7.25, 1.42, 39.55], [-7.85, -1.44, 39.55], [-4.78, 3.56, 39.17], [-3.96, 9.14, 39.17], [-8.01, 3.83, 38.79], [-10.27, 5.69, 38.79], [-4.36, 5.06, 38.39], [-4.38, 7.64, 38.39], [-6.27, 6.56, 38.29], [-2.47, 6.14, 38.29], [-9.14, 4.76, 37.83], [-5.31, 2.57, 37.83], [-0.25, 0.59, 37.83], [-1.79, 4.11, 37.83], [-3.77, -0.95, 37.84], [-7.76, -1.91, 37.37], [-7.34, 1.89, 37.37], [-8.84, -0.01, 37.27], [-6.26, -0.0, 37.27], [-8.21, 5.89, 36.88], [-10.07, 3.63, 36.88], [-4.76, -0.42, 36.49], [-10.34, 0.4, 36.49], [-5.8, 6.65, 36.11], [-2.94, 6.06, 36.11], [-1.73, 2.34, 35.7], [-3.83, 0.82, 35.7], [-1.48, 0.19, 35.6], [-4.08, 2.97, 35.61], [-4.37, 6.35, 35.15], [-5.2, -1.44, 35.14], [-9.9, 1.42, 35.14], [-6.12, 2.34, 35.16], [-8.98, -2.36, 35.16], [-7.75, 6.06, 34.7], [-10.53, 3.46, 34.7], [-8.38, 3.71, 34.61], [-9.9, 5.81, 34.6], [-4.01, 7.81, 34.29], [-4.77, 5.03, 34.1], [-11.15, 6.73, 33.78], [-7.1, 2.82, 33.77], [-1.58, 0.68, 33.52], [-4.01, 2.51, 33.51], [-7.4, -1.37, 32.99], [-7.48, 1.3, 33.0], [-9.38, 0.3, 33.18], [-5.46, -0.41, 32.82], [-2.71, 1.7, 32.67], [-11.78, 5.84, 32.41], [-6.66, 3.88, 32.46], [-7.61, 7.24, 32.56], [-10.01, 2.25, 32.39], [-4.65, 4.56, 31.97], [-4.23, 8.22, 32.14], [-5.64, 6.25, 31.09], [-3.03, 6.36, 32.16], [-1.78, 3.02, 32.01], [-3.45, 0.56, 31.6], [-11.2, 2.68, 31.15], [-7.27, 7.03, 30.77], [-9.41, 1.21, 29.68], [-6.65, 1.18, 29.69], [-8.22, 5.81, 29.9], [-10.31, 3.89, 30.18], [-8.15, 3.58, 29.96], [-10.89, 6.22, 29.88], [-8.02, 0.22, 29.29], [-2.53, 4.83, 30.03], [-5.39, -1.09, 30.58], [-3.42, 8.37, 29.82], [-1.57, 3.0, 29.57], [-4.56, 0.59, 29.46], [-6.29, 8.16, 29.57], [-4.74, 3.05, 27.59], [-7.96, 0.01, 27.48], [-8.67, -1.28, 29.89], [-4.75, 7.96, 28.77], [-1.62, -0.15, 27.56]], "largest_force_eV_per_A": 0.062}, "notes_on_the_results": {"warnings": ["Alone, the slab of GaN has states deep in its gap, as a face that isn't fully reconstructed does. Its bare levels, the dipole and the work may therefore be far from a real surface's, and so may the line-up where the crystals hardly bond.", "Alone, the slab of Bi₄Ge₃O₁₂ has states deep in its gap, as a face that isn't fully reconstructed does. Its bare levels, the dipole and the work may therefore be far from a real surface's, and so may the line-up where the crystals hardly bond.", "The joined cell has rearranged, moving an atom of O in Bi₄Ge₃O₁₂ by 2.2 Å, and another search could end elsewhere.", "The crystals have begun to react or mix, and the values include that. These atoms have lost at least half of their shortest bonds to their own crystal, and are bonded to the other: 1 O of Bi₄Ge₃O₁₂ (from Bi to Ga).", "Alone, the slab of Bi₄Ge₃O₁₂ has rearranged, moving an atom of O by 2.9 Å. Its bare levels are that slab's, and the work is measured against it.", "In the joined cell, through much of the slab of Bi₄Ge₃O₁₂, some distances between neighbours have changed by about 0.5 Å beyond any strain, so it may no longer have the structure that is named.", "The joined cell is the search's own, and wasn't started again from the lower bare film, so it may not be the lowest. A lower one would have a higher work, and could have another line-up and dipole.", "The comparison with measurements had each search's own bare slabs and joined cell, so it doesn't test a work that is found this way.", "The comparison with measurements had no search of the whole zone, and took every spin–orbit shift from r²SCAN, so it doesn't test how the edges of Bi₄Ge₃O₁₂ are found here."], "why_null": "Values of bare_ionisation_energy_eV, bare_electron_affinity_eV, work_of_separation_J_per_m2, interface_dipole_eV and other_endings that aren't known to be sound are left out."}, "run_times": ["structure search with the learned potential PET-MAD and D3 (313 atoms): 1,569 s on 16 vCPUs (AMD EPYC).", "r²SCAN+rVV10 potentials and edges of a bulk crystal in our DFT code, 2 runs (2 to 38 atoms): 6 to 28 s each on 16 vCPUs (AMD EPYC).", "HSE06 band edges of a bulk crystal in our DFT code (2 atoms): 4 s on 16 vCPUs (AMD EPYC).", "HSE06 band edges of a bulk crystal in our DFT code (38 atoms): 45 s on 60 vCPUs (AMD EPYC).", "r²SCAN+rVV10 relaxation of a slab in our DFT code, 5 runs (133 to 313 atoms): 87 to 2,198 s each on 16 vCPUs (AMD EPYC).", "r²SCAN+rVV10 single point of a slab in our DFT code, 5 runs (133 to 313 atoms): 52 to 498 s each on 16 vCPUs (AMD EPYC).", "r²SCAN+rVV10 relaxation of the film that starts from the table's slab in our DFT code (133 atoms): 356 s on 16 vCPUs (Intel Xeon).", "r²SCAN+rVV10 single point of the film that starts from the table's slab in our DFT code (133 atoms): 68 s on 16 vCPUs (Intel Xeon).", "HSE06 band edges of GaN, at listed points and over the zone, in our DFT code (2 atoms): 10 s on 16 vCPUs (Intel Xeon).", "HSE06 band edges of Bi₄Ge₃O₁₂, at listed points and over the zone, in our DFT code (38 atoms): 43 s on 16 vCPUs (AMD EPYC).", "HSE06 band edges of Bi₄Ge₃O₁₂ over the zone, without and with spin–orbit coupling, each started from r²SCAN, in our DFT code (38 atoms): 4,048 s on 16 vCPUs (Intel Xeon)."]}